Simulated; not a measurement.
{"formula": "La3AsS5Br2", "space_group": "Cc", "property": "orbital make-up of the electronic states", "method": {"name": "r²SCAN+rVV10, with Löwdin's projections of the states", "program": "our DFT code", "known_error": "In our tests on 61 crystals, our DFT code and VASP agreed within 0.05 eV on a centre and 1 point on a share nine times in ten, but another choice of orbitals often changes a share by 10 to 60% of itself, and typically moves a centre by 0.1 eV, or by 0.3 for an early metal's d and 0.7 for a metal's p."}, "notes": ["Our DFT code projects the states on free atoms' orbitals, made orthogonal by Löwdin's method, and our own script averages over energy, so counts and shares are approximate.", "A shell's centre is the mean energy of the middle 80% of its filled states, over all its element's atoms, and its marks are the means around their 10% and 90% points. Its count includes its share of the bonds, so a formally empty shell has one too.", "Energies are from the valence-band top, and states are counted down to −12 eV, or −17 for La 5d, As 4s, As 4p, S 3p and Br 4p. A shell may have gaps between its marks, so its centre is a mean and needn't be a level. Weight in a distant band can pull a mark far out, and the centre too.", "The shares of the highest filled and the lowest empty state are means over any states that are degenerate with them. Those within 0.3 eV can differ, since a flatter band nearby can outweigh that state.", "The rest of the states lies in shells that aren't named, such as most elements' outer s, or in no orbital, as between the atoms. Most metals' empty p shells aren't projected on, so their neighbours' counts and shares take in part of that weight.", "The d shell of La is wide enough to take in part of the neighbours' states, so its weight in the filled states can be too high.", "The f shell of La is empty in the free atom, so its count is mixed in from other states, and its weight in the filled states depends much on the projection.", "r²SCAN puts the empty f levels of La too low, so their share of the lowest empty states can be too high.", "These states are calculated without spin–orbit coupling, which would split Br 4p.", "The remaining notes are on the crystal's structure and ground state.", "The gap in r²SCAN+rVV10 is typically 20 to 30% too narrow, by our tests."], "structure": {"cell": {"a": 22.3, "b": 7.15, "c": 7.158, "beta": 98.52}, "sites": [["La", "4a", 0, 0.197, 0], ["La", "4a", 0.1505, 0.1997, 0.4971], ["La", "4a", 0.3488, 0.2942, 0.8542], ["As", "4a", 0.3025, 0.1916, 0.3029], ["S", "4a", 0.0777, 0.0494, 0.7505], ["S", "4a", 0.2366, 0.048, 0.8304], ["S", "4a", 0.2679, 0.4132, 0.4867], ["S", "4a", 0.3783, 0.0795, 0.5193], ["S", "4a", 0.4199, 0.4452, 0.1824], ["Br", "4a", 0.0055, 0.3787, 0.3863], ["Br", "4a", 0.1369, 0.3862, 0.1095]], "relaxed_in": "r²SCAN+rVV10", "starting_structure": "a guess, made by putting other elements into another crystal's structure, and relaxing or resizing it with learned potentials"}, "values": {"filled_shells": {"La 5d": {"electrons_per_atom": 1.7, "centre_eV": null, "lower_mark_eV": null, "upper_mark_eV": -0.9}, "La 4f": {"electrons_per_atom": 0.2, "centre_eV": -1.33, "lower_mark_eV": -3.7, "upper_mark_eV": -0.4}, "As 4s": {"electrons_per_atom": 1.7, "centre_eV": -10.28, "lower_mark_eV": -14.3, "upper_mark_eV": -2.6}, "As 4p": {"electrons_per_atom": 2.7, "centre_eV": null, "lower_mark_eV": null, "upper_mark_eV": -1.2}, "S 3p": {"electrons_per_atom": 4.6, "centre_eV": -1.87, "lower_mark_eV": -4.5, "upper_mark_eV": -0.5}, "Br 4p": {"electrons_per_atom": 5.4, "centre_eV": -2.26, "lower_mark_eV": -3.4, "upper_mark_eV": -0.9}}, "shares_within_0.3_eV_of_the_valence_band_top_percent": {"S 3p": 75, "Br 4p": 8, "As 4p": 5, "La 5d": 4, "La 4f": 3, "As 4s": 3, "the rest": 3}, "shares_within_0.3_eV_of_the_conduction_band_bottom_percent": {"La 5d": 28, "S 3p": 21, "As 4p": 20, "La 4f": 15, "As 4s": 7, "Br 4p": 1, "the rest": 9}, "shares_of_the_highest_filled_state_percent": {"S 3p": 75, "Br 4p": 17, "La 5d": 4, "La 4f": 2, "As 4p": 1, "the rest": 2}, "shares_of_the_lowest_empty_state_percent": {"La 5d": 31, "S 3p": 20, "As 4p": 19, "La 4f": 11, "As 4s": 8, "the rest": 10}}, "ground_state": {"method": "r²SCAN+rVV10", "program": "our DFT code", "energy_above_hull_meV_per_atom": 0, "magnetic_order": "none"}, "notes_on_the_results": {"notes": ["Part of La 5d lies far down, among the s bands, which pull its lower mark down to −12.0 eV, and can pull its centre too, which comes out at −3.29 eV, so neither is given as a value.", "Part of As 4p lies far down, among the s bands, which pull its lower mark down to −12.2 eV, and can pull its centre too, which comes out at −4.55 eV, so neither is given as a value."]}, "run_times": {"this_property": ["Our DFT code, r²SCAN+rVV10 single point with density of states (22 atoms, 4×4×4 k-mesh, 8×8×8 k-mesh for the density of states): 4.2 min on 16 vCPUs (Intel Xeon)."]}}